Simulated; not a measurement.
{"material": "F-43m BAs(110) on P4/nmm LaOF(100)", "family": "junctions of semiconductors and insulators", "design": {"substrate": "LaOF", "film": "BAs", "fit": 1}, "method": "One abrupt interface between two stoichiometric slabs in vacuum, at 0 K, with the film strained to the substrate. Indices are on the axes of each space group's standard setting. Each crystal was relaxed beforehand in r²SCAN+rVV10 in VASP. The learned potential PET-MAD ranked its faces and endings, and with D3 chose the arrangement, and but for magnetic metals and some other magnets set the film's thinning and inner displacements and each slab's far face, which DFT holds as they are. r²SCAN+rVV10 in our DFT code (PAW, 480 eV, dipole correction) relaxed up to 6 Å on each side of the interface, and the same atoms of each slab alone, for up to three pairs of endings. The values are those of the pair with the highest work of separation less the cost of its two cuts, which is the potential's less what the bare slabs gain in DFT. Band edges are those of the unstrained bulk crystals in HSE06, plus any spin–orbit shift from r²SCAN in VASP, lined up by the atoms' potentials in each slab's middle, and followed to the interface along any field there.", "check_against_measurements": {"summary": "The valence offsets were compared with published measurements on 103 pairs, whatever face was measured, and the conduction offsets on 40, many of them derived from measured gaps. They were 0.91 and 0.93 eV off (root mean square). Half of the valence offsets were within 0.38 eV, but 19 missed by over 1 eV, and the worst by 3.9 eV. Sorted afterwards, those with a face that is said to be made neutral by a partly filled plane, or with a warning of a field, did no better than predicting no change, and those with a gap of over 6 eV were about 1.2 eV off. The work and the dipole are unchecked. About a fifth of the library was added after this comparison: most of its magnets, ordered alloys and semimetals, every crystal of over 24 atoms, and those with Pr, Nd or a noble gas.", "properties": {"valence offset": {"bar": "missed, with a mean error in a change of 0.92 eV, against a bar of 0.35 and 1.76 for predicting no change", "least_change_taken_as_resolved": "0.95 eV"}, "conduction offset": {"bar": "missed, with a mean error in a change of 0.70 eV, against a bar of 0.35 and 1.42 for predicting no change", "least_change_taken_as_resolved": "0.95 eV"}}}, "known_limit": "Our DFT code often warns that a k-mesh, which is shifted off Γ, lacks the crystal's symmetry. For 107 bulk crystals with that warning, the HSE06 gaps were within 0.1 eV of VASP's. Its effect on the slabs is untested.", "warnings": ["Nothing tests how far the two crystals would react in time, or whether this interface could be grown. Other faces, endings or oxygen contents can give very different values."], "substrate": {"formula": "LaOF", "space_group": "P4/nmm", "lattice_lengths_A": [4.059, 4.059, 5.797], "face": "(100)", "cells_in_the_ending": 1, "outer_planes_before_relaxing": "LaOF, LaOF at 2.0 Å", "on_the_relaxed_bare_face": "each element's outermost atom lies at a depth of 0.0 Å for O, 0.1 Å for F and 0.1 Å for La", "hse06_gap_eV": 6.39, "r2scan_rvv10_gap_without_spin_orbit_coupling_eV": 5.02, "spin_orbit_coupling_included": true, "bare_ionisation_energy_eV": 5.82, "bare_electron_affinity_eV": -0.57}, "film": {"formula": "BAs", "space_group": "F-43m", "lattice_lengths_A": [4.78, 4.78, 4.78], "face": "(110)", "cells_in_the_ending": 1, "outer_planes_before_relaxing": "BAs, BAs at 1.7 Å", "on_the_relaxed_bare_face": "each element's outermost atom lies at a depth of 0.0 Å for As and 0.6 Å for B", "note": "The lattice lengths are the unstrained crystal's, and the bare levels the strained film's.", "hse06_gap_eV": 1.75, "r2scan_rvv10_gap_without_spin_orbit_coupling_eV": 1.34, "spin_orbit_coupling_included": true, "bare_ionisation_energy_eV": 5.35, "bare_electron_affinity_eV": 3.59}, "fit": "3 cells of BAs(110) on 2 of LaOF(100), with [1-1-2] along [001], in 47.1 Å² and 138 atoms; the film is strained by −1.0% and −2.0% in the plane and +0.6% along its normal", "values": {"valence_offset_eV": 1.02, "conduction_offset_eV": -3.62, "work_of_separation_J_per_m2": 0.33, "shortest_distance_across_A": 3.15, "interface_dipole_eV": 0.54, "alignment": "straddling (type I), with the lower conduction edge in BAs and the higher valence edge in BAs"}, "standard_errors": {}, "definitions": {"valence_offset_eV": "The film's valence edge less the substrate's.", "conduction_offset_eV": "The film's conduction edge less the substrate's.", "work_of_separation_J_per_m2": "The energy to part the interface into two relaxed slabs, with the film still strained.", "shortest_distance_across_A": "The shortest distance between an atom of the substrate and one of the film.", "interface_dipole_eV": "How far joining raises the film's levels against the substrate's, from where a common vacuum level puts them."}, "search": ["the learned potential PET-MAD, with D3's dispersion, relaxed 32 placings, and has a work of separation of 0.52 J/m² for this one", "LaOF ends, before relaxing and in one cell of its face, in LaOF, LaOF at 2.0 Å", "BAs ends, before relaxing and in one cell of its face, in BAs, BAs at 1.7 Å"], "other_endings": [], "bonding": "shortest distance across 3.15 Å (As–F, the film's atom first); contacts within 1.17 times their covalent radii and 0.7 Å of both atoms' shortest: As–La 4.3 per nm² at 3.35–3.60 Å", "structure": {"cell_A": [[0.0, 5.797, 0.0], [-8.117, 0.0, 0.0], [0.0, 0.0, 56.0]], "symbols": "La O F La O F La O F La O F La O F La O F La O F La O F La O F La O F La O F La O F La O F La O F La O F La O F La O F La O F B As B As B As B As B As B As B As B As B As B As B As B As B As B As B As B As B As B As B As B As B As B As B As B As B As B As B As B As B As B As B As B As B As B As B As B As B As B As B As B As B As B As", "substrate_atoms": 54, "positions_from_the_learned_potential_A": [[-2.03, 1.3, 7.31], [-4.05, 0.12, 7.22], [-4.05, 2.89, 7.3], [-4.06, 4.57, 9.15], [-2.03, 0.05, 9.22], [-2.03, 2.91, 9.24], [-2.03, 1.25, 11.31], [-4.06, 5.79, 11.27], [-4.06, 2.9, 11.28], [-4.06, 4.54, 13.31], [-2.03, 0.0, 13.31], [-2.03, 2.9, 13.31], [-2.03, 1.25, 15.34], [-4.06, 0.0, 15.34], [-4.06, 2.9, 15.34], [-4.06, 4.54, 17.37], [-2.03, 0.0, 17.37], [-2.03, 2.9, 17.37], [-2.03, 1.24, 19.41], [-4.06, 5.78, 19.39], [-4.07, 2.88, 19.37], [-4.08, 4.54, 21.52], [-2.03, 5.79, 21.42], [-2.05, 2.86, 21.39], [-2.06, 1.23, 23.35], [-4.09, 0.1, 23.37], [-4.05, 2.85, 23.31], [-6.09, 1.3, 7.31], [-8.11, 0.12, 7.22], [-8.11, 2.89, 7.3], [-0.0, 4.57, 9.15], [-6.09, 0.05, 9.22], [-6.09, 2.91, 9.24], [-6.09, 1.25, 11.31], [-0.0, 5.79, 11.27], [-8.12, 2.9, 11.28], [0.0, 4.54, 13.31], [-6.09, 0.0, 13.31], [-6.09, 2.9, 13.31], [-6.09, 1.25, 15.34], [0.0, 0.0, 15.34], [0.0, 2.9, 15.34], [0.0, 4.54, 17.37], [-6.09, 0.0, 17.37], [-6.09, 2.9, 17.37], [-6.1, 1.24, 19.41], [-0.0, 5.78, 19.39], [-8.11, 2.89, 19.38], [-8.12, 4.54, 21.54], [-6.1, 0.02, 21.43], [-6.1, 2.87, 21.45], [-6.1, 1.27, 23.4], [-8.09, 0.11, 23.4], [-0.07, 2.83, 23.31], [-4.96, 0.9, 48.23], [-4.19, 4.91, 48.78], [-2.08, 2.09, 46.92], [-4.11, 2.1, 46.89], [-4.79, 1.12, 45.18], [-4.12, 4.98, 45.2], [-4.79, 4.02, 43.5], [-4.12, 2.08, 43.5], [-4.79, 1.12, 41.8], [-4.12, 4.98, 41.8], [-4.79, 4.02, 40.1], [-4.12, 2.08, 40.1], [-4.79, 1.12, 38.4], [-4.12, 4.98, 38.4], [-2.08, 2.09, 36.7], [-4.12, 2.08, 36.7], [-4.79, 1.12, 35.0], [-4.12, 4.98, 35.0], [-4.79, 4.02, 33.3], [-4.12, 2.08, 33.3], [-4.79, 1.12, 31.6], [-4.12, 4.98, 31.6], [-4.79, 4.02, 29.93], [-4.12, 2.08, 29.91], [-4.78, 1.12, 28.2], [-4.12, 5.0, 28.22], [-4.95, 3.82, 26.86], [-4.18, 2.04, 26.36], [-7.67, 2.83, 48.23], [-6.89, 1.05, 48.78], [-4.79, 4.02, 46.92], [-6.82, 4.03, 46.89], [-7.5, 3.05, 45.18], [-6.83, 1.12, 45.2], [-7.49, 0.16, 43.5], [-6.83, 4.02, 43.5], [-7.49, 3.06, 41.8], [-6.83, 1.12, 41.8], [-7.49, 0.16, 40.1], [-6.83, 4.02, 40.1], [-7.49, 3.06, 38.4], [-6.83, 1.12, 38.4], [-4.79, 4.02, 36.7], [-6.83, 4.02, 36.7], [-7.49, 3.06, 35.0], [-6.83, 1.12, 35.0], [-7.49, 0.16, 33.3], [-6.83, 4.02, 33.3], [-7.49, 3.06, 31.6], [-6.83, 1.12, 31.6], [-7.5, 0.15, 29.92], [-6.83, 4.01, 29.9], [-7.49, 3.05, 28.18], [-6.82, 1.12, 28.2], [-7.64, 5.72, 26.84], [-6.87, 3.94, 26.31], [-2.25, 4.76, 48.23], [-1.48, 2.98, 48.78], [-7.49, 0.16, 46.92], [-1.41, 0.17, 46.89], [-2.08, 4.99, 45.18], [-1.42, 3.05, 45.2], [-2.08, 2.09, 43.5], [-1.42, 0.15, 43.5], [-2.08, 4.99, 41.8], [-1.42, 3.05, 41.8], [-2.08, 2.09, 40.1], [-1.42, 0.15, 40.1], [-2.08, 4.99, 38.4], [-1.42, 3.05, 38.4], [-7.49, 0.16, 36.7], [-1.42, 0.15, 36.7], [-2.08, 4.99, 35.0], [-1.42, 3.05, 35.0], [-2.08, 2.09, 33.3], [-1.42, 0.15, 33.3], [-2.08, 4.99, 31.6], [-1.42, 3.05, 31.6], [-2.08, 2.09, 29.92], [-1.42, 0.15, 29.91], [-2.09, 4.98, 28.21], [-1.41, 3.07, 28.2], [-2.25, 1.86, 26.86], [-1.47, 0.08, 26.38]], "relaxed_positions_A": [[-2.03, 1.3, 7.31], [-4.05, 0.12, 7.22], [-4.05, 2.89, 7.3], [-4.06, 4.57, 9.15], [-2.03, 0.05, 9.22], [-2.03, 2.91, 9.24], [-2.03, 1.25, 11.31], [-4.06, 5.79, 11.27], [-4.06, 2.9, 11.28], [-4.06, 4.54, 13.31], [-2.03, 0.0, 13.31], [-2.03, 2.9, 13.31], [-2.03, 1.25, 15.34], [-4.06, 0.0, 15.34], [-4.06, 2.9, 15.34], [-4.06, 4.54, 17.37], [-2.03, 0.0, 17.37], [-2.03, 2.9, 17.37], [-2.02, 1.26, 19.37], [-4.05, 5.8, 19.41], [-4.06, 2.9, 19.39], [-4.05, 4.57, 21.5], [-2.0, 5.83, 21.45], [-2.04, 2.91, 21.39], [-2.02, 1.3, 23.3], [-4.05, 0.15, 23.4], [-4.03, 2.9, 23.37], [-6.09, 1.3, 7.31], [-8.11, 0.12, 7.22], [-8.11, 2.89, 7.3], [-0.0, 4.57, 9.15], [-6.09, 0.05, 9.22], [-6.09, 2.91, 9.24], [-6.09, 1.25, 11.31], [-0.0, 5.79, 11.27], [-8.12, 2.9, 11.28], [0.0, 4.54, 13.31], [-6.09, 0.0, 13.31], [-6.09, 2.9, 13.31], [-6.09, 1.25, 15.34], [0.0, 0.0, 15.34], [0.0, 2.9, 15.34], [0.0, 4.54, 17.37], [-6.09, 0.0, 17.37], [-6.09, 2.9, 17.37], [-6.08, 1.26, 19.38], [0.0, 5.8, 19.4], [-8.11, 2.91, 19.42], [-8.1, 4.57, 21.52], [-6.09, 0.04, 21.44], [-6.06, 2.92, 21.42], [-6.06, 1.31, 23.34], [-8.07, 0.14, 23.51], [-0.02, 2.86, 23.29], [-5.01, 0.89, 48.25], [-4.24, 4.9, 48.8], [-2.13, 2.08, 46.94], [-4.16, 2.09, 46.91], [-4.84, 1.11, 45.2], [-4.17, 4.97, 45.22], [-4.84, 4.01, 43.52], [-4.17, 2.07, 43.52], [-4.84, 1.11, 41.82], [-4.17, 4.97, 41.82], [-4.84, 4.01, 40.12], [-4.17, 2.07, 40.12], [-4.84, 1.11, 38.42], [-4.17, 4.97, 38.42], [-2.13, 2.08, 36.72], [-4.17, 2.07, 36.72], [-4.84, 1.11, 35.02], [-4.17, 4.97, 35.02], [-4.84, 4.01, 33.32], [-4.17, 2.07, 33.32], [-4.84, 1.11, 31.62], [-4.17, 4.97, 31.62], [-4.84, 4.0, 29.94], [-4.17, 2.07, 29.92], [-4.84, 1.1, 28.23], [-4.17, 4.98, 28.24], [-5.01, 3.79, 26.89], [-4.26, 1.99, 26.37], [-7.72, 2.82, 48.25], [-6.94, 1.03, 48.8], [-4.84, 4.01, 46.94], [-6.87, 4.02, 46.91], [-7.54, 3.04, 45.2], [-6.88, 1.1, 45.22], [-7.54, 0.15, 43.52], [-6.88, 4.0, 43.52], [-7.54, 3.04, 41.82], [-6.88, 1.11, 41.82], [-7.54, 0.15, 40.12], [-6.88, 4.0, 40.12], [-7.54, 3.04, 38.42], [-6.88, 1.11, 38.42], [-4.84, 4.01, 36.72], [-6.88, 4.0, 36.72], [-7.54, 3.04, 35.02], [-6.88, 1.11, 35.02], [-7.54, 0.15, 33.32], [-6.88, 4.0, 33.32], [-7.54, 3.04, 31.62], [-6.88, 1.11, 31.62], [-7.55, 0.14, 29.93], [-6.88, 4.0, 29.91], [-7.54, 3.04, 28.2], [-6.87, 1.11, 28.21], [-7.7, 5.7, 26.84], [-6.94, 3.91, 26.3], [-2.3, 4.75, 48.25], [-1.53, 2.97, 48.8], [-7.54, 0.14, 46.94], [-1.46, 0.15, 46.91], [-2.13, 4.97, 45.2], [-1.47, 3.04, 45.22], [-2.13, 2.08, 43.52], [-1.46, 0.14, 43.52], [-2.13, 4.98, 41.82], [-1.46, 3.04, 41.82], [-2.13, 2.08, 40.12], [-1.46, 0.14, 40.12], [-2.13, 4.98, 38.42], [-1.46, 3.04, 38.42], [-7.54, 0.15, 36.72], [-1.46, 0.14, 36.72], [-2.13, 4.98, 35.02], [-1.46, 3.04, 35.02], [-2.13, 2.08, 33.32], [-1.46, 0.14, 33.32], [-2.13, 4.98, 31.62], [-1.46, 3.04, 31.62], [-2.13, 2.07, 29.94], [-1.47, 0.13, 29.92], [-2.15, 4.97, 28.23], [-1.46, 3.04, 28.22], [-2.32, 1.82, 26.9], [-1.54, 0.03, 26.36]], "largest_force_eV_per_A": 0.056}, "run_times": ["structure search with the learned potential PET-MAD and D3 (138 atoms): 384 s on 16 vCPUs (AMD EPYC).", "r²SCAN+rVV10 potentials and edges of a bulk crystal in our DFT code, 2 runs (2 to 6 atoms): 4 s each on 16 vCPUs (AMD EPYC).", "HSE06 band edges of a bulk crystal in our DFT code, 2 runs (2 to 6 atoms): 8 s each on 16 vCPUs (AMD EPYC, Intel Xeon).", "r²SCAN+rVV10 relaxation of a slab in our DFT code, 3 runs (54 to 138 atoms): 87 to 876 s each on 16 vCPUs (AMD EPYC, Intel Xeon).", "r²SCAN+rVV10 single point of a slab in our DFT code, 3 runs (54 to 138 atoms): 32 to 363 s each on 16 vCPUs (AMD EPYC, Intel Xeon)."]}